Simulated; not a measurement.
{"series": "On bare bixbyite Y₂O₃(111), one Y atom takes 3 Cl and then 1 of a neutral base", "what_changes": "the ligand", "about": "These values are gathered from the members' own records, and the series may have further members that aren't given here. A pair of members is compared in the methods that have both. The methods disagree on it if two put it in opposite orders, each by more than any stated margin, and it's otherwise too close to tell if one is within that margin. Signs are counted likewise. A percentage is null where the mean size is within the margin. Agreement between methods doesn't show that they're right.", "quantities": [{"quantity": "the energy to take up the last ligand, in eV", "methods_and_checks": ["A model of a step in thermal atomic layer etching. Materials and reagents are varied systematically, so this pair needn't be a known or workable etch. Each value is the energy of its equation's right side less the left, so a large positive one is a very unfavourable step. What isn't in square brackets is a gas. Each gas is the one written molecule, though some would condense or form dimers, as those of Al and Ga do strongly. Plane-wave PAW DFT, with no zero-point terms. Learned potentials proposed the structures, r²SCAN+rVV10 converged them, and any other method is a single point on those. RPBE has no dispersion term, so can put a state that dispersion binds, as it does a large adsorbed molecule, far too high. This sort of step hasn't been checked against measurements on surfaces. With two or more ligands on the atom, one search alone can miss a far lower form. "], "members": [{"member": "CH₃CN", "note": "[Y with 3 Cl, 3 H] + CH₃CN → [Y with 3 Cl and 1 CH₃CN, 3 H]. With 3 Cl, 3 of the surface's own O have changed site. That state's energy includes this, on which the methods can differ much. With 3 Cl and 1 CH₃CN, 1 Cl lies under the surface, and no way there was calculated. So that state's energy isn't that of binding on top. With 3 Cl and 1 CH₃CN, 2 of the surface's own O have changed site. That state's energy includes this, on which the methods can differ much. By a learned potential, the surface with 3 Cl and 1 CH₃CN on its Y atom and 3 H on its O atoms is metastable by about 1.0 eV.", "r²SCAN+rVV10": -0.14, "HSE06-D3(BJ)": -0.1, "rev-vdW-DF2": -0.15, "ωB97M-V": -0.28}, {"member": "CO", "note": "[Y with 3 Cl, 3 H] + CO → [Y with 3 Cl and 1 CO, 3 H]. With 3 Cl, 3 of the surface's own O have changed site. That state's energy includes this, on which the methods can differ much. With 3 Cl and 1 CO, 1 Cl lies under the surface, and no way there was calculated. So that state's energy isn't that of binding on top. With 3 Cl and 1 CO, 2 of the surface's own O have changed site. That state's energy includes this, on which the methods can differ much. In r²SCAN+rVV10 the last CO's uptake costs energy. Only forms that hold it on this Y atom were counted, so that state may be a forced one, whose energy includes the cost of opening the site, or a lower form was missed. By a learned potential, the surface with 3 Cl and 1 CO on its Y atom and 3 H on its O atoms is metastable by about 1.1 eV.", "r²SCAN+rVV10": 0.27, "HSE06-D3(BJ)": 0.32, "rev-vdW-DF2": 0.2, "RPBE": 0.23, "ωB97M-V": 0.21}, {"member": "DME", "note": "[Y with 3 Cl, 3 H] + DME → [Y with 3 Cl and 1 DME, 3 H]. With 3 Cl, 3 of the surface's own O have changed site. That state's energy includes this, on which the methods can differ much. With 3 Cl and 1 DME, 1 Cl lies under the surface, and no way there was calculated. So that state's energy isn't that of binding on top. With 3 Cl and 1 DME, 2 of the surface's own O have changed site. That state's energy includes this, on which the methods can differ much. DME is 1,2-dimethoxyethane. By a learned potential, the surface with 3 Cl and 1 DME on its Y atom and 3 H on its O atoms is metastable by about 1.1 eV.", "r²SCAN+rVV10": -0.75, "HSE06-D3(BJ)": -0.69, "rev-vdW-DF2": -0.68, "RPBE": 0.25, "ωB97M-V": -0.95}, {"member": "NH₃", "note": "[Y with 3 Cl, 3 H] + NH₃ → [Y with 3 Cl and 1 NH₃, 3 H]. With 3 Cl, 3 of the surface's own O have changed site. That state's energy includes this, on which the methods can differ much. With 3 Cl and 1 NH₃, 1 Cl lies under the surface, and no way there was calculated. So that state's energy isn't that of binding on top. With 3 Cl and 1 NH₃, 2 of the surface's own O have changed site. That state's energy includes this, on which the methods can differ much. By a learned potential, the surface with 3 Cl and 1 NH₃ on its Y atom and 3 H on its O atoms is metastable by about 1.3 eV.", "r²SCAN+rVV10": -0.32, "HSE06-D3(BJ)": -0.27, "rev-vdW-DF2": -0.35, "RPBE": -0.25, "ωB97M-V": -0.45}, {"member": "NMe₃", "note": "No reliable value was found."}, {"member": "N₂H₄", "note": "[Y with 3 Cl, 3 H] + N₂H₄ → [Y with 3 Cl and 1 N₂H₄, 3 H]. With 3 Cl, 3 of the surface's own O have changed site. That state's energy includes this, on which the methods can differ much. With 3 Cl and 1 N₂H₄, 2 of the surface's own O have changed site. That state's energy includes this, on which the methods can differ much. By a learned potential, the surface with 3 Cl and 1 N₂H₄ on its Y atom and 3 H on its O atoms is metastable by about 1.0 eV.", "r²SCAN+rVV10": -0.63, "HSE06-D3(BJ)": -0.59, "rev-vdW-DF2": -0.53, "RPBE": 0.11, "ωB97M-V": -0.66}, {"member": "PEt₃", "note": "[Y with 3 Cl, 3 H] + PEt₃ → [Y with 3 Cl and 1 PEt₃, 3 H]. With 3 Cl, 3 of the surface's own O have changed site. That state's energy includes this, on which the methods can differ much. With 3 Cl and 1 PEt₃, 1 Cl lies under the surface, and no way there was calculated. So that state's energy isn't that of binding on top. With 3 Cl and 1 PEt₃, 2 of the surface's own O have changed site. That state's energy includes this, on which the methods can differ much. PEt₃ is triethylphosphine. By a learned potential, the surface with 3 Cl and 1 PEt₃ on its Y atom and 3 H on its O atoms is metastable by about 0.9 eV.", "r²SCAN+rVV10": -0.49, "HSE06-D3(BJ)": -0.67, "rev-vdW-DF2": -0.49, "RPBE": 0.18, "ωB97M-V": -0.66}, {"member": "PMe₃", "note": "[Y with 3 Cl, 3 H] + PMe₃ → [Y with 3 Cl and 1 PMe₃, 3 H]. With 3 Cl, 3 of the surface's own O have changed site. That state's energy includes this, on which the methods can differ much. With 3 Cl and 1 PMe₃, 1 Cl lies under the surface, and no way there was calculated. So that state's energy isn't that of binding on top. With 3 Cl and 1 PMe₃, 2 of the surface's own O have changed site. That state's energy includes this, on which the methods can differ much. PMe₃ is trimethylphosphine. By a learned potential, the surface with 3 Cl and 1 PMe₃ on its Y atom and 3 H on its O atoms is metastable by about 1.1 eV.", "r²SCAN+rVV10": -0.31, "HSE06-D3(BJ)": -0.42, "rev-vdW-DF2": -0.31, "RPBE": 0.12, "ωB97M-V": -0.44}, {"member": "THF", "note": "[Y with 3 Cl, 3 H] + THF → [Y with 3 Cl and 1 THF, 3 H]. With 3 Cl, 3 of the surface's own O have changed site. That state's energy includes this, on which the methods can differ much. With 3 Cl and 1 THF, 1 Cl lies under the surface, and no way there was calculated. So that state's energy isn't that of binding on top. With 3 Cl and 1 THF, 2 of the surface's own O have changed site. That state's energy includes this, on which the methods can differ much. THF is tetrahydrofuran. By a learned potential, the surface with 3 Cl and 1 THF on its Y atom and 3 H on its O atoms is metastable by about 1.0 eV.", "r²SCAN+rVV10": -0.39, "HSE06-D3(BJ)": -0.35, "rev-vdW-DF2": -0.39, "RPBE": 0.01, "ωB97M-V": -0.57}, {"member": "TMEDA", "note": "[Y with 3 Cl, 3 H] + TMEDA → [Y with 3 Cl and 1 TMEDA, 3 H]. With 3 Cl, 3 of the surface's own O have changed site. That state's energy includes this, on which the methods can differ much. With 3 Cl and 1 TMEDA, 1 Cl lies under the surface, and no way there was calculated. So that state's energy isn't that of binding on top. With 3 Cl and 1 TMEDA, 2 of the surface's own O have changed site. That state's energy includes this, on which the methods can differ much. TMEDA is tetramethylethylenediamine. By a learned potential, the surface with 3 Cl on its Y atom and 3 H on its O atoms is metastable by about 0.7 eV.", "r²SCAN+rVV10": -0.77, "HSE06-D3(BJ)": -0.78, "rev-vdW-DF2": -0.69, "RPBE": 0.46, "ωB97M-V": -1.04}, {"member": "en", "note": "[Y with 3 Cl, 3 H] + en → [Y with 3 Cl and 1 en, 3 H]. With 3 Cl, 3 of the surface's own O have changed site. That state's energy includes this, on which the methods can differ much. With 3 Cl and 1 en, 1 Cl lies under the surface, and no way there was calculated. So that state's energy isn't that of binding on top. With 3 Cl and 1 en, 2 of the surface's own O have changed site. That state's energy includes this, on which the methods can differ much. en is ethylenediamine. By a learned potential, the surface with 3 Cl and 1 en on its Y atom and 3 H on its O atoms is metastable by about 1.0 eV.", "r²SCAN+rVV10": -0.86, "HSE06-D3(BJ)": -0.8, "rev-vdW-DF2": -0.82, "RPBE": -0.24, "ωB97M-V": -1.03}, {"member": "py", "note": "[Y with 3 Cl, 3 H] + pyridine → [Y with 3 Cl and 1 py, 3 H]. With 3 Cl, 3 of the surface's own O have changed site. That state's energy includes this, on which the methods can differ much. With 3 Cl and 1 py, 1 Cl lies under the surface, and no way there was calculated. So that state's energy isn't that of binding on top. With 3 Cl and 1 py, 2 of the surface's own O have changed site. That state's energy includes this, on which the methods can differ much. py is pyridine. By a learned potential, the surface with 3 Cl and 1 py on its Y atom and 3 H on its O atoms is metastable by about 0.9 eV.", "r²SCAN+rVV10": -0.41, "HSE06-D3(BJ)": -0.42, "rev-vdW-DF2": -0.44, "RPBE": -0.12, "ωB97M-V": -0.57}]}, {"quantity": "the energy for the atom to leave with its ligands, in eV", "methods_and_checks": ["A model of a step in thermal atomic layer etching. Materials and reagents are varied systematically, so this pair needn't be a known or workable etch. Each value is the energy of its equation's right side less the left, so a large positive one is a very unfavourable step. What isn't in square brackets is a gas. Each gas is the one written molecule, though some would condense or form dimers, as those of Al and Ga do strongly. Plane-wave PAW DFT, with no zero-point terms. Learned potentials proposed the structures, r²SCAN+rVV10 converged them, and any other method is a single point on those. RPBE has no dispersion term, so can put a state that dispersion binds, as it does a large adsorbed molecule, far too high. This sort of step hasn't been checked against measurements on surfaces. With two or more ligands on the atom, one search alone can miss a far lower form. "], "members": [{"member": "CH₃CN", "note": "[Y with 3 Cl and 1 CH₃CN, 3 H] → [vacancy, 3 H] + YCl₃(CH₃CN). With 3 Cl and 1 CH₃CN, 1 Cl lies under the surface, and no way there was calculated. So that state's energy isn't that of binding on top. With 3 Cl and 1 CH₃CN, 2 of the surface's own O have changed site. That state's energy includes this, on which the methods can differ much. By a learned potential, the surface with 3 Cl and 1 CH₃CN on its Y atom and 3 H on its O atoms is metastable by about 1.0 eV.", "r²SCAN+rVV10": 6.61, "HSE06-D3(BJ)": 6.71, "rev-vdW-DF2": 5.91, "RPBE": 3.64, "ωB97M-V": 7.03}, {"member": "CO", "note": "[Y with 3 Cl and 1 CO, 3 H] → [vacancy, 3 H] + YCl₃(CO). With 3 Cl and 1 CO, 1 Cl lies under the surface, and no way there was calculated. So that state's energy isn't that of binding on top. With 3 Cl and 1 CO, 2 of the surface's own O have changed site. That state's energy includes this, on which the methods can differ much. In r²SCAN+rVV10 the last CO's uptake costs energy. Only forms that hold it on this Y atom were counted, so that state may be a forced one, whose energy includes the cost of opening the site, or a lower form was missed. By a learned potential, the surface with 3 Cl and 1 CO on its Y atom and 3 H on its O atoms is metastable by about 1.1 eV.", "r²SCAN+rVV10": 6.91, "HSE06-D3(BJ)": 7.01, "rev-vdW-DF2": 6.24, "RPBE": 4.23, "ωB97M-V": 7.31}, {"member": "DME", "note": "[Y with 3 Cl and 1 DME, 3 H] → [vacancy, 3 H] + YCl₃(DME). With 3 Cl and 1 DME, 1 Cl lies under the surface, and no way there was calculated. So that state's energy isn't that of binding on top. With 3 Cl and 1 DME, 2 of the surface's own O have changed site. That state's energy includes this, on which the methods can differ much. By a learned potential, the surface with 3 Cl and 1 DME on its Y atom and 3 H on its O atoms is metastable by about 1.1 eV.", "r²SCAN+rVV10": 6.47, "HSE06-D3(BJ)": 6.63, "rev-vdW-DF2": 5.79, "RPBE": 3.35, "ωB97M-V": 6.88}, {"member": "NH₃", "note": "[Y with 3 Cl and 1 NH₃, 3 H] → [vacancy, 3 H] + YCl₃(NH₃). With 3 Cl and 1 NH₃, 1 Cl lies under the surface, and no way there was calculated. So that state's energy isn't that of binding on top. With 3 Cl and 1 NH₃, 2 of the surface's own O have changed site. That state's energy includes this, on which the methods can differ much. By a learned potential, the surface with 3 Cl and 1 NH₃ on its Y atom and 3 H on its O atoms is metastable by about 1.3 eV.", "r²SCAN+rVV10": 6.62, "HSE06-D3(BJ)": 6.71, "rev-vdW-DF2": 5.96, "RPBE": 3.92, "ωB97M-V": 7.02}, {"member": "NMe₃", "note": "No reliable value was found."}, {"member": "N₂H₄", "note": "[Y with 3 Cl and 1 N₂H₄, 3 H] → [vacancy, 3 H] + YCl₃(N₂H₄). With 3 Cl and 1 N₂H₄, 2 of the surface's own O have changed site. That state's energy includes this, on which the methods can differ much. By a learned potential, the surface with 3 Cl and 1 N₂H₄ on its Y atom and 3 H on its O atoms is metastable by about 1.0 eV.", "r²SCAN+rVV10": 6.9, "HSE06-D3(BJ)": 7.02, "rev-vdW-DF2": 6.13, "RPBE": 3.61, "ωB97M-V": 7.22}, {"member": "PEt₃", "note": "[Y with 3 Cl and 1 PEt₃, 3 H] → [vacancy, 3 H] + YCl₃(PEt₃). With 3 Cl and 1 PEt₃, 1 Cl lies under the surface, and no way there was calculated. So that state's energy isn't that of binding on top. With 3 Cl and 1 PEt₃, 2 of the surface's own O have changed site. That state's energy includes this, on which the methods can differ much. By a learned potential, the surface with 3 Cl and 1 PEt₃ on its Y atom and 3 H on its O atoms is metastable by about 0.9 eV.", "r²SCAN+rVV10": 6.71, "HSE06-D3(BJ)": 6.95, "rev-vdW-DF2": 6.04, "RPBE": 3.59, "ωB97M-V": 7.19}, {"member": "PMe₃", "note": "[Y with 3 Cl and 1 PMe₃, 3 H] → [vacancy, 3 H] + YCl₃(PMe₃). With 3 Cl and 1 PMe₃, 1 Cl lies under the surface, and no way there was calculated. So that state's energy isn't that of binding on top. With 3 Cl and 1 PMe₃, 2 of the surface's own O have changed site. That state's energy includes this, on which the methods can differ much. By a learned potential, the surface with 3 Cl and 1 PMe₃ on its Y atom and 3 H on its O atoms is metastable by about 1.1 eV.", "r²SCAN+rVV10": 6.64, "HSE06-D3(BJ)": 6.83, "rev-vdW-DF2": 5.97, "RPBE": 3.68, "ωB97M-V": 7.1}, {"member": "THF", "note": "[Y with 3 Cl and 1 THF, 3 H] → [vacancy, 3 H] + YCl₃(THF). With 3 Cl and 1 THF, 1 Cl lies under the surface, and no way there was calculated. So that state's energy isn't that of binding on top. With 3 Cl and 1 THF, 2 of the surface's own O have changed site. That state's energy includes this, on which the methods can differ much. By a learned potential, the surface with 3 Cl and 1 THF on its Y atom and 3 H on its O atoms is metastable by about 1.0 eV.", "r²SCAN+rVV10": 6.64, "HSE06-D3(BJ)": 6.75, "rev-vdW-DF2": 5.96, "RPBE": 3.76, "ωB97M-V": 7.06}, {"member": "TMEDA", "note": "[Y with 3 Cl and 1 TMEDA, 3 H] → [vacancy, 3 H] + YCl₃(TMEDA). With 3 Cl and 1 TMEDA, 1 Cl lies under the surface, and no way there was calculated. So that state's energy isn't that of binding on top. With 3 Cl and 1 TMEDA, 2 of the surface's own O have changed site. That state's energy includes this, on which the methods can differ much. By a learned potential, the surface with 3 Cl and 1 TMEDA on its Y atom and 3 H on its O atoms is metastable by about 0.6 eV.", "r²SCAN+rVV10": 6.1, "HSE06-D3(BJ)": 6.29, "rev-vdW-DF2": 5.44, "RPBE": 2.89, "ωB97M-V": 6.57}, {"member": "en", "note": "[Y with 3 Cl and 1 en, 3 H] → [vacancy, 3 H] + YCl₃(en). With 3 Cl and 1 en, 1 Cl lies under the surface, and no way there was calculated. So that state's energy isn't that of binding on top. With 3 Cl and 1 en, 2 of the surface's own O have changed site. That state's energy includes this, on which the methods can differ much. By a learned potential, the surface with 3 Cl and 1 en on its Y atom and 3 H on its O atoms is metastable by about 1.0 eV.", "r²SCAN+rVV10": 6.25, "HSE06-D3(BJ)": 6.35, "rev-vdW-DF2": 5.6, "RPBE": 3.34, "ωB97M-V": 6.66}, {"member": "py", "note": "[Y with 3 Cl and 1 py, 3 H] → [vacancy, 3 H] + YCl₃(py). With 3 Cl and 1 py, 1 Cl lies under the surface, and no way there was calculated. So that state's energy isn't that of binding on top. With 3 Cl and 1 py, 2 of the surface's own O have changed site. That state's energy includes this, on which the methods can differ much. By a learned potential, the surface with 3 Cl and 1 py on its Y atom and 3 H on its O atoms is metastable by about 0.9 eV.", "r²SCAN+rVV10": 6.59, "HSE06-D3(BJ)": 6.71, "rev-vdW-DF2": 5.91, "RPBE": 3.75, "ωB97M-V": 7.0}], "agreement": {"margin": 0.03, "all methods but RPBE": {"on_each_member's_sign": {"agree": 11, "disagree": 0}, "on_each_pair's_order": {"agree": 45, "disagree": 0, "too_close_to_tell": 10}}, "all methods": {"on_each_member's_sign": {"agree": 11, "disagree": 0}, "on_each_pair's_order": {"agree": 32, "disagree": 13, "too_close_to_tell": 10}}, "HSE06-D3(BJ) against r²SCAN+rVV10": {"on_each_member's_sign": {"agree": 11, "disagree": 0}, "on_each_pair's_order": {"agree": 46, "disagree": 0, "too_close_to_tell": 9}, "mean_difference": 0.138, "mean_absolute_difference_as_percent_of_the_mean_size": 2.1, "mean_absolute_difference_in_changes_between_members_as_percent_of_their_mean_size": 20.1}, "rev-vdW-DF2 against r²SCAN+rVV10": {"on_each_member's_sign": {"agree": 11, "disagree": 0}, "on_each_pair's_order": {"agree": 46, "disagree": 0, "too_close_to_tell": 9}, "mean_difference": -0.681, "mean_absolute_difference_as_percent_of_the_mean_size": 10.3, "mean_absolute_difference_in_changes_between_members_as_percent_of_their_mean_size": 11.3}, "ωB97M-V against r²SCAN+rVV10": {"on_each_member's_sign": {"agree": 11, "disagree": 0}, "on_each_pair's_order": {"agree": 45, "disagree": 0, "too_close_to_tell": 10}, "mean_difference": 0.418, "mean_absolute_difference_as_percent_of_the_mean_size": 6.4, "mean_absolute_difference_in_changes_between_members_as_percent_of_their_mean_size": 17.2}, "RPBE against r²SCAN+rVV10": {"on_each_member's_sign": {"agree": 11, "disagree": 0}, "on_each_pair's_order": {"agree": 32, "disagree": 10, "too_close_to_tell": 13}, "mean_difference": -2.97, "mean_absolute_difference_as_percent_of_the_mean_size": 45.1, "mean_absolute_difference_in_changes_between_members_as_percent_of_their_mean_size": 86.3}}}, {"quantity": "the energy of the whole removal from this site, in eV", "methods_and_checks": ["A model of a step in thermal atomic layer etching. Materials and reagents are varied systematically, so this pair needn't be a known or workable etch. Each value is the energy of its equation's right side less the left, so a large positive one is a very unfavourable step. What isn't in square brackets is a gas. Each gas is the one written molecule, though some would condense or form dimers, as those of Al and Ga do strongly. Plane-wave PAW DFT, with no zero-point terms. Learned potentials proposed the structures, r²SCAN+rVV10 converged them, and any other method is a single point on those. RPBE has no dispersion term, so can put a state that dispersion binds, as it does a large adsorbed molecule, far too high. This sort of step hasn't been checked against measurements on surfaces. With two or more ligands on the atom, one search alone can miss a far lower form. "], "members": [{"member": "CH₃CN", "note": "[surface] + 3 HCl + CH₃CN → [vacancy, 3 H] + YCl₃(CH₃CN).", "r²SCAN+rVV10": -1.57, "HSE06-D3(BJ)": -1.52, "rev-vdW-DF2": -1.39, "RPBE": -1.78, "ωB97M-V": -1.41}, {"member": "CO", "note": "[surface] + 3 HCl + CO → [vacancy, 3 H] + YCl₃(CO).", "r²SCAN+rVV10": -0.85, "HSE06-D3(BJ)": -0.79, "rev-vdW-DF2": -0.71, "RPBE": -1.13, "ωB97M-V": -0.64}, {"member": "DME", "note": "[surface] + 3 HCl + DME → [vacancy, 3 H] + YCl₃(DME).", "r²SCAN+rVV10": -2.32, "HSE06-D3(BJ)": -2.19, "rev-vdW-DF2": -2.04, "RPBE": -1.99, "ωB97M-V": -2.23}, {"member": "NH₃", "note": "[surface] + 3 HCl + NH₃ → [vacancy, 3 H] + YCl₃(NH₃).", "r²SCAN+rVV10": -1.73, "HSE06-D3(BJ)": -1.69, "rev-vdW-DF2": -1.54, "RPBE": -1.91, "ωB97M-V": -1.59}, {"member": "NMe₃", "note": "[surface] + 3 HCl + NMe₃ → [vacancy, 3 H] + YCl₃(NMe₃). Its own record lists a doubt.", "r²SCAN+rVV10": -1.95, "HSE06-D3(BJ)": -1.9, "rev-vdW-DF2": -1.74, "RPBE": -1.88, "ωB97M-V": -1.83}, {"member": "N₂H₄", "note": "[surface] + 3 HCl + N₂H₄ → [vacancy, 3 H] + YCl₃(N₂H₄).", "r²SCAN+rVV10": -1.76, "HSE06-D3(BJ)": -1.7, "rev-vdW-DF2": -1.56, "RPBE": -1.86, "ωB97M-V": -1.6}, {"member": "PEt₃", "note": "[surface] + 3 HCl + PEt₃ → [vacancy, 3 H] + YCl₃(PEt₃).", "r²SCAN+rVV10": -1.81, "HSE06-D3(BJ)": -1.85, "rev-vdW-DF2": -1.6, "RPBE": -1.81, "ωB97M-V": -1.63}, {"member": "PMe₃", "note": "[surface] + 3 HCl + PMe₃ → [vacancy, 3 H] + YCl₃(PMe₃).", "r²SCAN+rVV10": -1.7, "HSE06-D3(BJ)": -1.73, "rev-vdW-DF2": -1.5, "RPBE": -1.79, "ωB97M-V": -1.5}, {"member": "THF", "note": "[surface] + 3 HCl + THF → [vacancy, 3 H] + YCl₃(THF).", "r²SCAN+rVV10": -1.79, "HSE06-D3(BJ)": -1.73, "rev-vdW-DF2": -1.58, "RPBE": -1.82, "ωB97M-V": -1.67}, {"member": "TMEDA", "note": "[surface] + 3 HCl + TMEDA → [vacancy, 3 H] + YCl₃(TMEDA).", "r²SCAN+rVV10": -2.7, "HSE06-D3(BJ)": -2.62, "rev-vdW-DF2": -2.4, "RPBE": -2.23, "ωB97M-V": -2.62}, {"member": "en", "note": "[surface] + 3 HCl + en → [vacancy, 3 H] + YCl₃(en).", "r²SCAN+rVV10": -2.65, "HSE06-D3(BJ)": -2.58, "rev-vdW-DF2": -2.38, "RPBE": -2.48, "ωB97M-V": -2.53}, {"member": "py", "note": "[surface] + 3 HCl + pyridine → [vacancy, 3 H] + YCl₃(py).", "r²SCAN+rVV10": -1.86, "HSE06-D3(BJ)": -1.84, "rev-vdW-DF2": -1.68, "RPBE": -1.95, "ωB97M-V": -1.73}], "agreement": {"margin": 0.03, "all methods but RPBE": {"on_each_member's_sign": {"agree": 12, "disagree": 0}, "on_each_pair's_order": {"agree": 57, "disagree": 2, "too_close_to_tell": 7}}, "all methods": {"on_each_member's_sign": {"agree": 12, "disagree": 0}, "on_each_pair's_order": {"agree": 49, "disagree": 8, "too_close_to_tell": 9}}, "HSE06-D3(BJ) against r²SCAN+rVV10": {"on_each_member's_sign": {"agree": 12, "disagree": 0}, "on_each_pair's_order": {"agree": 59, "disagree": 0, "too_close_to_tell": 7}, "mean_difference": 0.0458, "mean_absolute_difference_as_percent_of_the_mean_size": 3.0, "mean_absolute_difference_in_changes_between_members_as_percent_of_their_mean_size": 9.3}, "rev-vdW-DF2 against r²SCAN+rVV10": {"on_each_member's_sign": {"agree": 12, "disagree": 0}, "on_each_pair's_order": {"agree": 61, "disagree": 0, "too_close_to_tell": 5}, "mean_difference": 0.214, "mean_absolute_difference_as_percent_of_the_mean_size": 11.3, "mean_absolute_difference_in_changes_between_members_as_percent_of_their_mean_size": 9.6}, "ωB97M-V against r²SCAN+rVV10": {"on_each_member's_sign": {"agree": 12, "disagree": 0}, "on_each_pair's_order": {"agree": 61, "disagree": 0, "too_close_to_tell": 5}, "mean_difference": 0.143, "mean_absolute_difference_as_percent_of_the_mean_size": 7.5, "mean_absolute_difference_in_changes_between_members_as_percent_of_their_mean_size": 8.8}, "RPBE against r²SCAN+rVV10": {"on_each_member's_sign": {"agree": 12, "disagree": 0}, "on_each_pair's_order": {"agree": 51, "disagree": 5, "too_close_to_tell": 10}, "mean_difference": 0.005, "mean_absolute_difference_as_percent_of_the_mean_size": 8.9, "mean_absolute_difference_in_changes_between_members_as_percent_of_their_mean_size": 46.7}}}, {"quantity": "the energy of the whole removal from the bulk crystal, in eV", "methods_and_checks": ["A model of a step in thermal atomic layer etching. Materials and reagents are varied systematically, so this pair needn't be a known or workable etch. Each value is the energy of its equation's right side less the left, so a large positive one is a very unfavourable step. What isn't in square brackets is a gas. Each gas is the one written molecule, though some would condense or form dimers, as those of Al and Ga do strongly. Plane-wave PAW DFT, with no zero-point terms. Learned potentials proposed the structures, r²SCAN+rVV10 converged them, and any other method is a single point on those. RPBE has no dispersion term, so can put a state that dispersion binds, as it does a large adsorbed molecule, far too high. This sort of step hasn't been checked against measurements on surfaces. With two or more ligands on the atom, one search alone can miss a far lower form. "], "members": [{"member": "CH₃CN", "note": "[Y's share of the crystal] + 3 HCl + CH₃CN → YCl₃(CH₃CN) + 1.5 H₂O.", "r²SCAN+rVV10": -0.16, "HSE06-D3(BJ)": -0.12, "rev-vdW-DF2": -0.15, "RPBE": -0.9, "ωB97M-V": -0.04}, {"member": "CO", "note": "[Y's share of the crystal] + 3 HCl + CO → YCl₃(CO) + 1.5 H₂O.", "r²SCAN+rVV10": 0.56, "HSE06-D3(BJ)": 0.61, "rev-vdW-DF2": 0.53, "RPBE": -0.25, "ωB97M-V": 0.74}, {"member": "DME", "note": "[Y's share of the crystal] + 3 HCl + DME → YCl₃(DME) + 1.5 H₂O.", "r²SCAN+rVV10": -0.9, "HSE06-D3(BJ)": -0.79, "rev-vdW-DF2": -0.79, "RPBE": -1.11, "ωB97M-V": -0.85}, {"member": "NH₃", "note": "[Y's share of the crystal] + 3 HCl + NH₃ → YCl₃(NH₃) + 1.5 H₂O.", "r²SCAN+rVV10": -0.32, "HSE06-D3(BJ)": -0.29, "rev-vdW-DF2": -0.29, "RPBE": -1.03, "ωB97M-V": -0.21}, {"member": "NMe₃", "note": "[Y's share of the crystal] + 3 HCl + NMe₃ → YCl₃(NMe₃) + 1.5 H₂O. Its own record lists a doubt.", "r²SCAN+rVV10": -0.54, "HSE06-D3(BJ)": -0.5, "rev-vdW-DF2": -0.49, "RPBE": -1.0, "ωB97M-V": -0.45}, {"member": "N₂H₄", "note": "[Y's share of the crystal] + 3 HCl + N₂H₄ → YCl₃(N₂H₄) + 1.5 H₂O.", "r²SCAN+rVV10": -0.35, "HSE06-D3(BJ)": -0.3, "rev-vdW-DF2": -0.31, "RPBE": -0.98, "ωB97M-V": -0.22}, {"member": "PEt₃", "note": "[Y's share of the crystal] + 3 HCl + PEt₃ → YCl₃(PEt₃) + 1.5 H₂O.", "r²SCAN+rVV10": -0.4, "HSE06-D3(BJ)": -0.45, "rev-vdW-DF2": -0.35, "RPBE": -0.93, "ωB97M-V": -0.25}, {"member": "PMe₃", "note": "[Y's share of the crystal] + 3 HCl + PMe₃ → YCl₃(PMe₃) + 1.5 H₂O.", "r²SCAN+rVV10": -0.29, "HSE06-D3(BJ)": -0.33, "rev-vdW-DF2": -0.25, "RPBE": -0.9, "ωB97M-V": -0.13}, {"member": "THF", "note": "[Y's share of the crystal] + 3 HCl + THF → YCl₃(THF) + 1.5 H₂O.", "r²SCAN+rVV10": -0.38, "HSE06-D3(BJ)": -0.33, "rev-vdW-DF2": -0.34, "RPBE": -0.94, "ωB97M-V": -0.29}, {"member": "TMEDA", "note": "[Y's share of the crystal] + 3 HCl + TMEDA → YCl₃(TMEDA) + 1.5 H₂O.", "r²SCAN+rVV10": -1.29, "HSE06-D3(BJ)": -1.22, "rev-vdW-DF2": -1.16, "RPBE": -1.35, "ωB97M-V": -1.25}, {"member": "en", "note": "[Y's share of the crystal] + 3 HCl + en → YCl₃(en) + 1.5 H₂O.", "r²SCAN+rVV10": -1.24, "HSE06-D3(BJ)": -1.18, "rev-vdW-DF2": -1.13, "RPBE": -1.6, "ωB97M-V": -1.15}, {"member": "py", "note": "[Y's share of the crystal] + 3 HCl + pyridine → YCl₃(py) + 1.5 H₂O.", "r²SCAN+rVV10": -0.45, "HSE06-D3(BJ)": -0.43, "rev-vdW-DF2": -0.44, "RPBE": -1.07, "ωB97M-V": -0.35}], "agreement": {"margin": 0.03, "all methods but RPBE": {"on_each_member's_sign": {"agree": 12, "disagree": 0}, "on_each_pair's_order": {"agree": 57, "disagree": 2, "too_close_to_tell": 7}}, "all methods": {"on_each_member's_sign": {"agree": 11, "disagree": 1}, "on_each_pair's_order": {"agree": 49, "disagree": 8, "too_close_to_tell": 9}}, "HSE06-D3(BJ) against r²SCAN+rVV10": {"on_each_member's_sign": {"agree": 12, "disagree": 0}, "on_each_pair's_order": {"agree": 59, "disagree": 0, "too_close_to_tell": 7}, "mean_difference": 0.0358, "mean_absolute_difference_as_percent_of_the_mean_size": 8.9, "mean_absolute_difference_in_changes_between_members_as_percent_of_their_mean_size": 8.9}, "rev-vdW-DF2 against r²SCAN+rVV10": {"on_each_member's_sign": {"agree": 12, "disagree": 0}, "on_each_pair's_order": {"agree": 61, "disagree": 0, "too_close_to_tell": 5}, "mean_difference": 0.0492, "mean_absolute_difference_as_percent_of_the_mean_size": 9.4, "mean_absolute_difference_in_changes_between_members_as_percent_of_their_mean_size": 9.8}, "ωB97M-V against r²SCAN+rVV10": {"on_each_member's_sign": {"agree": 12, "disagree": 0}, "on_each_pair's_order": {"agree": 61, "disagree": 0, "too_close_to_tell": 5}, "mean_difference": 0.109, "mean_absolute_difference_as_percent_of_the_mean_size": 19.0, "mean_absolute_difference_in_changes_between_members_as_percent_of_their_mean_size": 9.1}, "RPBE against r²SCAN+rVV10": {"on_each_member's_sign": {"agree": 11, "disagree": 1}, "on_each_pair's_order": {"agree": 52, "disagree": 5, "too_close_to_tell": 9}, "mean_difference": -0.525, "mean_absolute_difference_as_percent_of_the_mean_size": 91.6, "mean_absolute_difference_in_changes_between_members_as_percent_of_their_mean_size": 46.5}}}]}